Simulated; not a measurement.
{"reaction": "Nb(CH3)3Cl2 + CH3 → Nb(CH3)3Cl + CH3Cl", "what": "Abstraction in the gas: CH3 takes Cl from Nb.", "about": "One reaction of two uncharged molecules in the gas. The first is a precursor for atomic layer or chemical vapour deposition, a fragment of one or the product of its earlier exchanges, and the other a co-reactant, etchant, by-product or radical that it may meet. Such reactions run where doses overlap, and are only analogues of those on a surface. The reaction was listed by rule, so the same pair may react faster in another way, and its molecules may never have been made. Each is taken as a monomer, though some, such as BH3 and many of Al's, dimerise. Formulas show which atoms are joined, and no multiple bonds.", "method": {"program": "PySCF 2.15.1, in Gaussian basis sets with density fitting. Elements beyond Kr have scalar-relativistic core potentials, and lighter ones no relativity.", "search": "The learned potential OrbMol-v2 searched each molecule's shapes, conformers and spins. It sought the path from random guesses with the bonds half made, and by drawing the free molecules together, and followed each saddle down on both sides. Isomers of one complex are taken to interconvert freely.", "structures": "The lowest few forms of each molecule and the lowest path's saddles were relaxed in ωB97X-D3(BJ), in def2-TZVP with def2-SVP on C and H. So were that path's intermediates, and the reactants' complex and the deepest one where the potential binds them by over 34 kJ/mol, in one whole spin. That functional also gave the harmonic vibrations (by finite differences), the dipoles, the Mayer bond orders and the Hirshfeld charges, whose free atoms are spherical, spin-restricted Hartree–Fock ones.", "energies": "Single points on those structures in def2-TZVPD, with no counterpoise correction. ωB97M-V is the main method, and each molecule has the spin that is lowest in it. Open shells are unrestricted, and so is a singlet saddle, pair's complex or molecule with a partly filled d shell, where ωB97X-D3(BJ) finds that lower. Those states were tested for stability only in that functional, from which the others start. The d⁰ molecules of Cr, Ru and Os were tested too, unless a doubt says otherwise, but are taken as open shells only where all four functionals prefer that by 8 kJ/mol or more, since exact exchange favours it. Other singlet molecules are restricted and untested. r²SCAN has no exact exchange, and usually puts barriers too low. Spin–orbit coupling is left out, but for the levels of free O, OH and halogen atoms, which are from separate first-order PBE0 runs in our DFT code.", "CCSD(T)": "On restricted Hartree–Fock orbitals with a frozen core, in def2-TZVPP, plus MP2's change on going to def2-QZVPP. It isn't extrapolated to a complete basis. Transition metals' outer s and p shells, and the d shells of Ga to Br and In to I, are correlated in these valence bases with no counterpoise correction, which overbinds their saddles and complexes (by up to 26 kJ/mol, or 39%, in a few tests in MP2).", "thermal_terms": "Ideal gases at 1 bar, of rigid rotors with unscaled harmonic vibrations, each in one conformer. The entropy of modes under about 100 cm⁻¹ is damped by Grimme's formula. All the methods share these terms.", "rates": "Transition-state theory from the free reactants over each saddle, with Eckart's tunnelling. That is in series with their meeting, as hard spheres 5 Å across, and with the products' parting, by detailed balance with such a meeting (or for a single product, with its falling apart at kT/h). They're forward rates, in the limit of high pressure, with any complex in a steady state. An error of 10 kJ/mol changes one eightfold at 300 °C. The shared entropies' error can be tenfold too, and isn't in the spread."}, "known_errors": ["Against measurements on small molecules, ωB97M-V missed three of our five marks. Its reaction enthalpies are off by 7 kJ/mol on average (8%) in 27 cases with no transition metal, which passed, and by 20 (24%) in 14 with one, which missed. Its 16 rates of abstraction are off threefold on average, which passed. Its 12 other rates are off twentyfold, and their changes between like cases by 106%, which missed. The worst are its only two of transition metals: Ti(NMe2)4 with NH3 is ten million times too slow, for no known reason, and Fe(CO)4 with H2, which changes spin, 20,000 times too fast. Its 20 activation energies are off by 7 kJ/mol (42%), which missed. In that order CCSD(T), which lacks that Ti case, is off by 6%, 16%, elevenfold, eightfold and 21%. Four more cases have no calculated rate. Nearly all the rates are of silanes and germanes, and none is of Mo, W, Ru, Rh or Ir, nor of an exchange between centres, a silylation, an addition to an oxo or a transfer of O.", "In 47 random cases with a rate, most of them small, a separate search from other random starts gave one over ten times higher in 1 (2%), by 300,000 times, and over ten times lower in 2.", "DFT refines only the potential's lowest saddle for a stage, unless that fails. "], "molecules": {"Nb(CH3)3Cl2": {"spin": "singlet", "reacting_bonds": ["Nb–Cl 2.32 Å, order 1.15"], "charges_e": ["Nb +0.79"], "dipole_D": 0.05, "symmetry_number": 6}, "CH3": {"spin": "doublet", "dipole_D": 0.0, "symmetry_number": 6}, "Nb(CH3)3Cl": {"spin": "doublet", "charges_e": ["Nb +0.73"], "dipole_D": 2.04, "symmetry_number": 1}, "CH3Cl": {"spin": "singlet", "reacting_bonds": ["C–Cl 1.77 Å, order 0.97"], "charges_e": ["C -0.08"], "dipole_D": 1.95, "symmetry_number": 3}}, "reaction_enthalpy_at_298_K_kJ_mol": {"ωB97M-V": 9.4, "PW6B95-D3(BJ)": 20.3, "PBE0-D3(BJ)": 21.1, "r²SCAN-D4": 56.0, "CCSD(T)": 34.0, "range": "46.6 kJ/mol, 165% of their mean size", "signs": "agree"}, "of_which_zero_point_kJ_mol": 9.4, "reaction_entropy_at_298_K_J_mol_K": 37.1, "ωB97M-V_reaction_free_energy_at_1_bar_kJ_mol": {"100 °C": -4.7, "200 °C": -8.7, "300 °C": -12.6, "400 °C": -16.4}, "paths": [{"whole_spin": "doublet", "tries": 176, "path": "The lowest found. A lower one may exist.", "stages": [{"saddle_between": "the reactants' complex and the products' complex, by descents in DFT", "imaginary_mode_cm-1": "697i", "enthalpy_over_the_free_reactants_at_298_K_kJ_mol": {"ωB97M-V": 65.5, "PW6B95-D3(BJ)": 47.5, "PBE0-D3(BJ)": 45.9, "r²SCAN-D4": 45.6, "range": "19.9 kJ/mol, 39% of their mean size", "signs": "agree"}, "of_which_zero_point_kJ_mol": 11.2, "entropy_at_298_K_J_mol_K": -126.0, "parting": ["Nb–Cl 2.35 Å, order 0.96"], "forming": ["C–Cl 2.21 Å, order 0.41"], "other_bonds_between_the_two": ["Nb–C 3.96 Å, order 0.18"], "charge_on_the_first_reactants_atoms_e": -0.07, "spin_on_them": 0.48, "structure_Å": "Nb 0.00 0.00 0.00; C -1.23 0.97 1.45; H -0.99 0.64 2.48; H -1.07 2.06 1.39; H -2.30 0.78 1.25; C -0.63 -1.85 -0.86; H -1.53 -1.74 -1.49; H -0.83 -2.58 -0.06; H 0.19 -2.24 -1.49; C 1.76 0.99 -0.71; H 2.43 1.21 0.14; H 1.54 1.92 -1.25; H 2.29 0.30 -1.38; Cl 1.30 -1.18 1.53; Cl -1.19 1.10 -1.71; C -2.87 2.44 -1.20; H -2.42 3.13 -0.49; H -3.61 1.74 -0.80; H -3.09 2.85 -2.19"}], "lowest_complexes_found": [{"what": "the reactants' complex", "enthalpy_over_the_free_reactants_at_298_K_kJ_mol": {"ωB97M-V": -0.7, "PW6B95-D3(BJ)": -2.3, "PBE0-D3(BJ)": 0.7, "r²SCAN-D4": 1.2, "range": "3.5 kJ/mol, of values near zero", "signs": "too near zero to tell"}, "entropy_at_298_K_J_mol_K": -118.1, "parting": ["Nb–Cl 2.32 Å, order 1.13"], "forming": ["C–Cl 3.61 Å, order 0.00"], "other_bonds_between_the_two": ["Nb–C 3.15 Å, order 0.17"], "charge_on_the_first_reactants_atoms_e": -0.08, "spin_on_them": 0.12}]}], "rates": {"°C": [100, 200, 300, 400], "log10_rate_constant_cm3_per_molecule_and_s": {"ωB97M-V": [-22.1, -20.0, -18.7, -17.7], "PW6B95-D3(BJ)": [-19.5, -18.0, -17.0, -16.3], "PBE0-D3(BJ)": [-19.3, -17.9, -16.9, -16.2], "r²SCAN-D4": [-19.4, -17.9, -16.9, -16.2], "range": [2.8, 2.1, 1.8, 1.5]}, "ωB97M-V_log10_chance_per_collision": [-12.8, -10.9, -9.5, -8.6], "ωB97M-V_limited_at_300_°C_by": "a saddle", "ωB97M-V_tunnelling_factor_at_the_highest_saddle": [1.4, 1.2, 1.1, 1.1]}, "run_times": ["search over shapes, conformers and spins, with the learned potential OrbMol-v2, 4 runs (4 to 15 atoms): 13 to 43 s each on 4 vCPUs (AMD EPYC).", "ωB97X-D3(BJ) relaxations and vibrations, and single points in four functionals, in PySCF, 2 runs (14 to 15 atoms): 546 to 662 s each on 8 vCPUs (AMD EPYC).", "ωB97X-D3(BJ) relaxations and vibrations, and single points in four functionals, in PySCF, 2 runs (4 to 5 atoms): 17 to 38 s each on 4 vCPUs (AMD EPYC).", "search for a reaction's path, with the learned potential OrbMol-v2, 2 runs (19 atoms): 493 to 586 s each on 16 vCPUs (AMD EPYC, Intel Xeon).", "ωB97X-D3(BJ) saddle search and vibrations, and single points in four functionals, in PySCF (19 atoms): 5,173 s on 8 vCPUs (Intel Xeon).", "ωB97X-D3(BJ) relaxation of a complex, its vibrations, and single points in four functionals, in PySCF (19 atoms): 3,042 s on 8 vCPUs (Intel Xeon).", "CCSD(T) in a triple-zeta basis, and MP2 in that and a quadruple-zeta one, in PySCF, 2 runs (14 to 15 atoms): 2,659 to 5,687 s each on 16 vCPUs (AMD EPYC, Intel Xeon).", "CCSD(T) in a triple-zeta basis, and MP2 in that and a quadruple-zeta one, in PySCF, 2 runs (4 to 5 atoms): 11 to 18 s each on 4 vCPUs (AMD EPYC)."]}